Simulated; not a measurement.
{"property": "the segregation of a surface solute to a step, and its effect on the step's energy", "crystal": "fcc Rh", "terrace": "(111)", "step": "the B step (close-packed, with a triangular microfacet)", "guest": "Sn", "series": ["Solutes at the B step (close-packed, with a triangular microfacet) on Rh(111), by the guest", "Sn as a solute at steps, by the surface and its step"], "method": "Plane-wave PAW DFT in VASP 6.6.1, in r²SCAN+rVV10, PBEsol and RPBE, with the datasets Rh and Sn_d (made for PBE), a cutoff of 400 eV and 0.3 eV of first-order Methfessel–Paxton smearing, from which the energies are extrapolated to none. In rVV10, b is 11.95. PBEsol relaxed the atoms, keeping their symmetry, until no force passed 0.020 eV/Å, with rough real-space projectors and 8 k-points in the whole zone. Each method's energy is a single point on that structure, stretched to the method's own bulk lattice, on 18 k-points in PBEsol and as dense a mesh in the others. The runs have no spin. There is no spin–orbit, zero-point or thermal term. No reconstruction was tried, though some real faces and edges have one. The slab is a (332) vicinal face of 81 atoms, about 5 layers thick with its lowest 39 atoms held, whose terraces are 12.3 Å wide. It has one guest in each 8.0 Å along the steps. All sites share that cell and k-mesh, and the single points have a dipole correction.", "definitions": "The guest took the place of one Rh atom in the top layer: in the terrace's middle, in the step's edge, or in its foot, which is the lower terrace's first bare row. It was also added against the step, where the next row would begin, and in each sort of hollow in the terrace's middle. Those slabs have one more Rh atom, which is counted at the bulk metal's energy, as if it came from a kink. Deeper sites, kinks and pairs of guests weren't tried, and any of them may lie lower. The binding is the lowest energy in the terrace's middle less the lowest at the step, so a positive one means that the guest gathers at steps. The ratio of occupancies is the Boltzmann factor of that alone, for dilute guests in equilibrium. The change in the step's energy is for moving one guest from the terraces to each 8.0 Å of step. Distances are PBEsol's, with the edge and the terrace's plane taken at the unrelaxed sites, and neighbours' coordinates are along the step, across it towards the lower terrace, and up from the terrace. A change in the work function is from the clean slab's, is converged only to about 0.04 eV, and is left out where a run's density hadn't settled enough for that.", "known_errors": "This method missed our check against 30 observations of whether a guest gathers at steps, which asked it to beat always guessing steps. The sign of r²SCAN+rVV10's binding was right in 27 of the 29 that it was run on, and PBEsol's and RPBE's in 28 of 30, exactly as many as by that guess. Every wrong sign was that of a binding within about 0.06 eV of zero, and r²SCAN+rVV10's for Fe in Pt compared unlike magnetic states. The test is weak: only two of the observed guests stay on terraces, several were seen as rows and not as single atoms, and it doesn't test the binding's size. Those counts are for our usual k-mesh. On a denser one, r²SCAN+rVV10's binding of S on Cu(100) goes from just under zero to 0.02 eV, which makes that sign wrong too. The cell's size is the largest numerical error that we found. In PBEsol tests of guests on Cu, Mo and Ru, terraces about 1.5 times as wide moved the binding by 0.01 to 0.12 eV, which is 5 to 40% of those over 0.1 eV. From five to seven layers, that of Cu in Mo ranged from 0.30 to 0.35 eV. From five to eight, that of In in Cu fell from 0.13 to 0.09 eV, though on a denser k-mesh only from 0.11 to 0.10. Denser meshes moved four guests' bindings by at most 0.02 eV (17%), but that of S on a thinner slab of Cu(100) from 0.03 to 0.06 eV. For 40 guests on Cu and Ag that we chose for their sensitivity to the mesh, one 1.4 times as dense each way as our usual one moved the bindings by a median of 0.03 eV and by at most 0.05 eV, and those over 0.1 eV by 4 to 30%. On Al, a mesh 1.7 times as dense each way as our usual one moved them by up to 0.05 eV, which took that of Ag from 0.25 to 0.20 eV (20%). Relaxing in each method moved those of In and O on Cu, which have no spin, by under 0.01 eV (5%). In r²SCAN+rVV10 it lowered that of Mo in Cu, whose moment differs between methods, by 0.03 eV (19%). Randomly moved starts found no lower site in four cases.", "binding_to_the_step_eV": {"r²SCAN+rVV10": 0.39, "PBEsol": 0.42, "RPBE": 0.34}, "agreement": "The methods agree on its sign, and their range is 19% of their mean.", "energies_relative_to_that_in_the_terrace_eV": {"in the edge": {"r²SCAN+rVV10": -0.39, "PBEsol": -0.42, "RPBE": -0.34}, "in the foot": {"r²SCAN+rVV10": 0.88, "PBEsol": 0.93, "RPBE": 0.76}, "added against the step": {"r²SCAN+rVV10": -0.13, "PBEsol": -0.16, "RPBE": -0.12}, "added on the terrace": {"r²SCAN+rVV10": 0.64, "PBEsol": 0.64, "RPBE": 0.48}}, "lowest_at_the_step": {"r²SCAN+rVV10": "in the edge", "PBEsol": "in the edge", "RPBE": "in the edge"}, "check_of_the_k_mesh": "On the relaxations' mesh, which is about 1.5 times as coarse each way, PBEsol's binding changes by +21 meV (5%), and its energies relative to the terrace by up to 21 meV. The values' own mesh usually errs by much less.", "log10_of_the_ratio_of_the_best_step_site's_occupancy_to_the_best_terrace_site's": {"25 °C": {"r²SCAN+rVV10": 6.5, "PBEsol": 7.1, "RPBE": 5.8}, "200 °C": {"r²SCAN+rVV10": 4.1, "PBEsol": 4.5, "RPBE": 3.7}, "400 °C": {"r²SCAN+rVV10": 2.9, "PBEsol": 3.1, "RPBE": 2.6}}, "change_in_the_step's_energy_at_this_coverage_meV_per_ang": {"r²SCAN+rVV10": -48, "PBEsol": -52, "RPBE": -42}, "clean_step_energy_from_thicker_slabs_meV_per_ang": {"r²SCAN+rVV10": 191, "PBEsol": 195, "RPBE": 148}, "sites": [{"site": 1, "place": "in the terrace", "nearest_atoms": "6 Rh of the terrace at 2.73 to 2.74 Å and 3 Rh beneath the surface at 2.92 to 2.95 Å", "above_the_terrace's_plane_ang": 0.32, "energy_relative_to_that_in_the_terrace_eV": {"r²SCAN+rVV10": 0.0, "PBEsol": 0.0, "RPBE": 0.0}, "neighbours_from_the_guest_ang": ["Rh 2.71 -0.02 -0.36", "Rh -2.71 -0.02 -0.36", "Rh 1.36 -2.35 -0.35", "Rh -1.36 -2.35 -0.35", "Rh 1.35 2.36 -0.37", "Rh -1.35 2.36 -0.37", "Rh 1.33 0.75 -2.49", "Rh -1.33 0.75 -2.49", "Rh 0.00 -1.56 -2.50"]}, {"site": 2, "place": "in the edge", "nearest_atoms": "2 Rh of the edge at 2.71 Å, 2 Rh of the foot at 2.77 Å, 2 Rh of the terrace at 2.77 Å and 1 Rh beneath the surface at 2.83 Å", "beyond_the_edge_ang": 0.03, "above_the_edge_ang": 0.14, "energy_relative_to_that_in_the_terrace_eV": {"r²SCAN+rVV10": -0.39, "PBEsol": -0.42, "RPBE": -0.34}, "neighbours_from_the_guest_ang": ["Rh 2.70 -0.12 -0.22", "Rh -2.70 -0.12 -0.22", "Rh -1.36 -2.41 -0.21", "Rh 1.36 -2.41 -0.21", "Rh -1.34 0.77 -2.31", "Rh 1.34 0.77 -2.31", "Rh 0.00 -1.58 -2.34"]}, {"site": 3, "place": "in the foot", "nearest_atoms": "2 Rh of the edge at 2.64 Å, 2 Rh of the terrace at 2.66 Å, 2 Rh of the foot at 2.72 Å and 5 Rh beneath the surface at 2.82 to 2.93 Å", "beyond_the_edge_ang": 0.9, "above_the_edge_ang": -1.95, "energy_relative_to_that_in_the_terrace_eV": {"r²SCAN+rVV10": 0.88, "PBEsol": 0.93, "RPBE": 0.76}, "neighbours_from_the_guest_ang": ["Rh 1.37 -1.09 1.98", "Rh -1.37 -1.09 1.98", "Rh 1.36 2.27 -0.28", "Rh -1.36 2.27 -0.28", "Rh 2.71 -0.10 -0.17", "Rh -2.71 -0.10 -0.17", "Rh 1.34 0.61 -2.41", "Rh 1.34 -2.47 -0.23", "Rh -1.34 0.61 -2.41", "Rh -1.34 -2.47 -0.23", "Rh 0.00 -1.69 -2.39"]}, {"site": 4, "place": "added against the step", "nearest_atoms": "1 Rh of the foot at 2.68 Å, 2 Rh of the terrace at 2.71 Å and 2 Rh of the edge at 2.74 Å", "beyond_the_edge_ang": 2.28, "above_the_edge_ang": 0.01, "energy_relative_to_that_in_the_terrace_eV": {"r²SCAN+rVV10": -0.13, "PBEsol": -0.16, "RPBE": -0.12}, "neighbours_from_the_guest_ang": ["Rh 0.00 -1.52 -2.21", "Rh -1.35 0.83 -2.20", "Rh 1.35 0.83 -2.20", "Rh -1.35 -2.38 -0.08", "Rh 1.35 -2.38 -0.08"]}, {"site": 5, "place": "added on the terrace, in an hcp hollow", "nearest_atoms": "3 Rh of the terrace at 2.63 Å", "above_the_terrace's_plane_ang": 2.06, "energy_relative_to_that_in_the_terrace_eV": {"r²SCAN+rVV10": 0.64, "PBEsol": 0.64, "RPBE": 0.48}, "change_in_the_work_function_eV": {"PBEsol": -0.28}, "neighbours_from_the_guest_ang": ["Rh -1.39 -0.80 -2.08", "Rh 1.39 -0.80 -2.08", "Rh 0.00 1.60 -2.08"]}, {"site": 6, "place": "added on the terrace, in an fcc hollow", "nearest_atoms": "3 Rh of the terrace at 2.63 to 2.64 Å", "above_the_terrace's_plane_ang": 2.09, "energy_above_this_place's_lowest_in_the_relaxations_eV": {"PBEsol": 0.03}}], "clean_slab_in_PBEsol": {"work_function_eV": 5.08, "atom_of_the_terrace": {"neighbours_within_3.2_ang": 9, "filled_d_states'_centre_relative_to_the_Fermi_level_eV": -2.54}, "atom_of_the_foot": {"neighbours_within_3.2_ang": 11, "filled_d_states'_centre_relative_to_the_Fermi_level_eV": -2.91}, "atom_of_the_edge": {"neighbours_within_3.2_ang": 7, "filled_d_states'_centre_relative_to_the_Fermi_level_eV": -2.35}}, "bulk_lattices_ang": {"r²SCAN+rVV10": {"a": 3.795}, "PBEsol": {"a": 3.774}, "RPBE": {"a": 3.848}}, "doubts": ["This metal is nearly magnetic, and spin wasn't tried, so r²SCAN+rVV10's values may not be of its lowest state."], "run_times": ["r²SCAN+rVV10 fit of a bulk lattice, in VASP (1 atoms): 94 s on 16 vCPUs (AMD EPYC).", "PBEsol fit of a bulk lattice, in VASP (1 atoms): 28 s on 16 vCPUs (Intel Xeon).", "RPBE fit of a bulk lattice, in VASP (1 atoms): 28 s on 16 vCPUs (AMD EPYC).", "PBEsol relaxation of a slab, in VASP (27 atoms): 753 s on 16 vCPUs (AMD EPYC).", "PBEsol relaxation of a slab, in VASP, 6 runs (81 to 82 atoms): 702 to 1,291 s each on 32 vCPUs (AMD EPYC).", "PBEsol single point of a slab, in VASP, 7 runs (81 to 82 atoms): 611 to 1,529 s each on 32 vCPUs (AMD EPYC, Intel Xeon).", "r²SCAN+rVV10 single point of a slab, in VASP, 5 runs (81 to 82 atoms): 1,137 to 1,731 s each on 32 vCPUs (AMD EPYC, Intel Xeon).", "RPBE single point of a slab, in VASP, 5 runs (81 to 82 atoms): 929 to 1,543 s each on 32 vCPUs (AMD EPYC)."]}